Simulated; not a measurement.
{"formula": "Ca5GaCl5", "space_group": "C2/m", "property": "effective masses", "method": {"name": "r²SCAN+rVV10 without spin–orbit coupling or phonons, as the bare bands' conductivity masses, averaged over each edge's carriers at 300 K", "program": "The DFT code and BoltzTraP2 26.3.1", "known_error": "In our tests against HSE06 with spin–orbit coupling, r²SCAN's mean masses were 8% off for the electrons of 12 semiconductors and 13% off for the holes of nine, which were mostly too light."}, "notes": ["A carrier's mass is the harmonic mean over directions.", "The distance to the next band is the least at one k-point, among the states within 0.1 eV of the edge.", "Coordinates of k are in the reciprocal axes of the conventional cell."], "caution": "Some of these results are doubtful; see the notes after them.", "structure": {"cell": {"a": 13.588, "b": 5.68, "c": 8.299, "beta": 107.79}, "sites": [["Ca", "2a", 0, 0, 0], ["Ca", "4i", 0.3489, 0, 0.6826], ["Ca", "4i", 0.3496, 0, 0.1675], ["Ga", "2b", 0, 0.5, 0], ["Cl", "2d", 0, 0.5, 0.5], ["Cl", "4i", 0.1833, 0, 0.8371], ["Cl", "4i", 0.2012, 0, 0.3526]], "relaxed_in": "r²SCAN+rVV10", "starting_structure": "a guess, made by putting other elements into a known structure and scaling its cell"}, "values": {"electron_mass_mₑ": 0.52, "electron_masses_by_direction_mₑ": {"at 8° from c": 0.34, "at 8° from the normal to the bc plane": 0.48, "along b": 1.5}, "electron_density_of_states_mass_mₑ": 0.6, "effective_density_of_conduction_states_at_300_K_per_cm3": 1.2e+19, "conduction_bottom_at": "zone-boundary point k = (1, 0, 0)", "distance_to_the_next_conduction_band_eV": 0.08, "hole_mass_mₑ": 1.0, "hole_masses_by_direction_mₑ": {"along b": 0.51, "at 13° from the normal to the bc plane": 1.3, "at 13° from c": 4.7}, "hole_density_of_states_mass_mₑ": 1.9, "effective_density_of_valence_states_at_300_K_per_cm3": 6.3e+19, "valence_top_at": "near k = (0.84, 0, −0.35)", "distance_to_the_next_valence_band_eV": 0.1}, "ground_state": {"method": "r²SCAN+rVV10", "program": "dft", "energy_above_hull_meV_per_atom": 54, "magnetic_order": "none"}, "notes_on_the_results": {"notes": ["HSE06 puts the valence top at zone-boundary point k = (1, 0, −0.5), so the holes' masses may differ from these.", "The remaining notes are on the crystal's structure and ground state.", "At its size, the gap in r²SCAN+rVV10 is typically 20 to 40% too narrow, by our tests, and can be under half the real one."]}, "run_times": {"this_property": ["r²SCAN+rVV10 single point with band energies, 6 runs (11 atoms, 72 k-points): from 9 s (bands at 24 k-points) to 23 s (bands at 320 k-points) on 16 vCPUs (Intel Xeon), summing to 83 s.", "r²SCAN+rVV10 single point with band energies (11 atoms, 72 k-points, bands at 1 k-point): 10 s on 4 vCPUs (Intel Xeon).", "BoltzTraP2, band interpolation and Boltzmann transport (11 atoms, 6 bands, 559 irreducible k-points): 33 s on 4 vCPUs (AMD EPYC).", "Together these used 25 vCPU-minutes."]}}